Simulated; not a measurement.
{"material": "R-3m Bi₄Se₃(0001) on P31c Si₃N₄(10-10)", "family": "metals on semiconductors and insulators", "design": {"substrate": "Si3N4 P31c", "film": "Bi4Se3", "fit": 1}, "method": "One abrupt interface between two stoichiometric slabs in vacuum, at 0 K, with the film strained to the substrate. Indices are on the axes of each space group's standard setting. Each crystal was relaxed beforehand in r²SCAN+rVV10 in VASP. The learned potential PET-MAD ranked its faces and endings, and with D3 chose the arrangement, and but for magnetic metals and some other magnets set the film's thinning and inner displacements and each slab's far face, which DFT holds as they are. r²SCAN+rVV10 in our DFT code (PAW, 480 eV, dipole correction) relaxed up to 6 Å on each side of the interface, and the same atoms of each slab alone, for up to three pairs of endings. The values are those of the pair with the highest work of separation less the cost of its two cuts, which is the potential's less what the bare slabs gain in DFT. Band edges are those of the unstrained bulk crystals in HSE06, plus any spin–orbit shift from r²SCAN in VASP, lined up by the atoms' potentials in each slab's middle, and followed to the interface along any field there.", "check_against_measurements": {"summary": "The barriers were compared with published measurements on 249 pairs, whatever face was measured and with a pair's two barriers related by its measured gap, and were 0.45 eV off for electrons and 0.53 for holes (root mean square), with the largest misses on wide gaps. Their differences between two substrates under one metal beat predicting none, though for electrons only narrowly without the gaps of over 5 eV, but those between two metals on one substrate didn't: they were 0.44 eV off against 0.38, though 70% of those measured at 0.2 eV or more had the right sign. The works were compared with those of 62 pairs, mostly from liquid drops on ceramics or glass and then raised by 28% (the median by which the solid metals' calculated surface energies exceed their liquids' measured surface tensions), and were 0.76 J/m² too high on average, most of all on nitrides, SiC and diamond, and their differences were worse than predicting none (1.04 against 0.54 J/m²). The dipole is unchecked. Where two metals' barriers were calculated to differ by 0.65 eV or more, the measured difference was typically a third of that, so a ranking of metals is the calculation's, and may not hold in real contacts. The 25 electron barriers that were calculated at 0.6 eV or less, with 1.5 eV or more for holes, were 0.5 eV too low on average. About a fifth of the library was added after this comparison: most of its magnets, ordered alloys and semimetals, every crystal of over 24 atoms, and those with Pr, Nd or a noble gas. Eleven electron barriers with those metals, seven of them Cr's, were then 0.77 eV off, or 0.43 without Cr on BN, which was 2.2 eV too low. Three more were stopped unfinished.", "properties": {"electron barrier": {"bar": "missed, with an error in a change of substrate of 0.63 eV, against a bar of 0.40 and 1.31 for predicting no change", "least_change_taken_as_resolved": "0.65 eV"}, "hole barrier": {"bar": "missed, with an error in a change of substrate of 0.80 eV, against a bar of 0.40 and 1.71 for predicting no change", "least_change_taken_as_resolved": "0.8 eV"}}, "failed": {"a barrier's change between two metals on one substrate": "an error of 0.44 eV, against a bar of 0.40 and 0.38 for predicting no change", "work of separation": "an error in a change of 1.04 J/m², against a bar of 0.45 and 0.54 for predicting no change"}}, "known_limit": "Against measurements of liquid metals on crystals with a gap, this method's works of separation did worse than predicting no change. They are those of ideal, clean faces, and can be many times the measured ones, above all on diamond, SiC and nitrides.", "warnings": ["Only those faces of Si₃N₄ that have small cells were tried, so it may have one of lower energy.", "Nothing tests how far the two crystals would react in time, or whether this interface could be grown. Other faces, endings or oxygen contents can give very different values."], "caution": "Some of these results are doubtful; see the notes after them.", "substrate": {"formula": "Si3N4", "space_group": "P31c", "lattice_lengths_A": [7.744, 7.744, 5.614], "face": "(10-10)", "cells_in_the_ending": 1, "outer_planes_before_relaxing": "Si, SiN at 0.7 Å, N₄ at 1.2 Å, Si at 1.7 Å (the cut goes through a plane of Si₂, and leaves it partly filled, with Si)", "on_the_relaxed_bare_face": "each element's outermost atom lies at a depth of 0.0 Å for Si and 0.1 Å for N", "hse06_gap_eV": 6.14, "r2scan_rvv10_gap_without_spin_orbit_coupling_eV": 5.31, "spin_orbit_coupling_included": false, "bare_ionisation_energy_eV": 6.66, "bare_electron_affinity_eV": 0.52}, "film": {"formula": "Bi4Se3", "space_group": "R-3m", "lattice_lengths_A": [4.275, 4.275, 40.73], "face": "(0001)", "cells_in_the_ending": 1, "outer_planes_before_relaxing": "Bi, Bi at 1.7 Å", "on_the_relaxed_bare_face": "each element's outermost atom lies at a depth of 0.0 Å for Bi and 4.2 Å for Se", "note": "The lattice lengths are the unstrained crystal's, and the bare levels the strained film's.", "bare_work_function_eV": 4.53}, "fit": "8 cells of Bi₄Se₃(0001) on 3 of Si₃N₄(10-10), with [10-10] along [1-210], in 130.4 Å² and 308 atoms; the film is strained by +4.6% and −1.5% in the plane and −2.2% along its normal", "values": {"electron_barrier_eV": 4.21, "hole_barrier_eV": 1.93, "work_of_separation_J_per_m2": 1.08, "shortest_distance_across_A": 2.16, "interface_dipole_eV": -0.2}, "standard_errors": {"electron_barrier_eV": 0.12, "hole_barrier_eV": 0.12, "interface_dipole_eV": 0.12}, "definitions": {"electron_barrier_eV": "The substrate's conduction edge less the Fermi level.", "hole_barrier_eV": "The Fermi level less the substrate's valence edge.", "work_of_separation_J_per_m2": "The energy to part the interface into two relaxed slabs, with the film still strained.", "shortest_distance_across_A": "The shortest distance between an atom of the substrate and one of the film.", "interface_dipole_eV": "How far joining raises the film's levels against the substrate's, from where a common vacuum level puts them.", "standard_errors": "Rough allowances for tied endings, a field in a slab, charge in r²SCAN's bands or a semimetal's gap on the k-mesh. They aren't statistical, and leave out the method's own error."}, "search": ["the learned potential PET-MAD, with D3's dispersion, relaxed 64 placings of 4 pairs of endings, and has a work of separation of 1.11 J/m² for this one", "Si₃N₄ ends, before relaxing and in one cell of its face, in Si, SiN at 0.7 Å, N₄ at 1.2 Å, Si at 1.7 Å (the cut goes through a plane of Si₂, and leaves it partly filled, with Si)", "Bi₄Se₃ ends, before relaxing and in one cell of its face, in Bi, Bi at 1.7 Å"], "other_endings": ["in the same DFT with Bi₄Se₃ ending in Se, Bi at 1.5 Å, which ranks 0.58 J/m² behind: electron barrier 5.35 eV, hole barrier 0.79 eV, dipole −0.67 eV and work of separation 0.50 J/m², with a bare work function of 5.21 eV for Bi₄Se₃ and Se–Si nearest across (its joined cell's furthest atom, of Bi, moved 1.00 Å; less sure, for a field in a slab, states deep in a bare slab's gap and the start of a reaction or of mixing)", "in the same DFT with Si₃N₄ ending in N₂, Si₂N at 0.5 Å, Si at 1.1 Å, Si at 1.7 Å (the cut goes through a plane of N₄, and leaves it partly filled, with N₂), which ranks 0.86 J/m² behind: electron barrier 3.81 eV, hole barrier 2.33 eV, dipole −1.57 eV and work of separation 0.45 J/m², with a bare ionisation energy of 8.44 eV for Si₃N₄ and Bi–N nearest across (its joined cell's furthest atom, of Bi, moved 2.62 Å; less sure, for a rearranged joined cell, a rearranged bare slab and a slab that may have changed form)"], "bonding": "shortest distance across 2.16 Å (Bi–N, the film's atom first); contacts within 1.17 times their covalent radii and 0.7 Å of both atoms' shortest: Bi–N 3.8 per nm² at 2.16–2.30 Å, Bi–Si 3.8 per nm² at 2.68–2.74 Å", "structure": {"cell_A": [[0.0, 7.744, 0.0], [-16.841, 0.0, 0.0], [0.0, 0.0, 46.08]], "symbols": "Si Si N N N N N Si Si Si Si N N N N N N Si Si Si Si N N N N N Si Si Si Si N N N N N Si Si Si Si N N N N N N Si Si Si Si N N N N N Si Si Si Si N N N N N Si Si Si Si N N N N N N Si Si Si Si N N N N N Si Si Si Si N N N N N Si Si Si Si N N N N N N Si Si Si Si N N N N N Si Si Si Si N N N N N Si Si Si Si N N N N N N Si Si Si Si N N N N N Si Si Si Si N N N N N Si Si Si Si N N N N N N Si Si Si Si N N N N N Si Si Si Si N N N N N Si Si Si Si N N N N N N Si Si Si Si N N N N N Si Si Si Si N N N N N Si Si Si Si N N N N N N Si Si Si Si N N N N N Si Si Si Si N N N N N Si Si Si Si N N N N N N Si Si Si Si N N N N N Si Si Se Bi Se Bi Se Bi Bi Se Bi Se Bi Se Bi Bi Se Bi Se Bi Se Bi Bi Se Bi Se Bi Se Bi Bi Se Bi Se Bi Se Bi Bi Se Bi Se Bi Se Bi Bi Se Bi Se Bi Se Bi Bi Se Bi Se Bi Se Bi Bi", "substrate_atoms": 252, "positions_from_the_learned_potential_A": [[-5.66, 0.75, 6.8], [-8.59, 2.34, 7.43], [-9.63, 1.05, 6.94], [-6.95, 1.63, 7.27], [-9.04, 3.83, 7.08], [-11.15, 6.88, 7.29], [-8.28, 6.31, 7.65], [-9.55, 7.31, 7.9], [-6.77, 6.42, 8.41], [-6.82, 1.58, 9.09], [-8.57, 4.72, 8.39], [-6.88, 4.86, 9.09], [-8.33, 2.3, 9.24], [-9.64, 7.73, 9.57], [-6.77, 7.7, 9.59], [-11.06, 2.43, 9.58], [-9.76, 4.97, 9.71], [-5.64, 4.11, 10.02], [-9.63, 1.61, 10.11], [-9.61, 6.41, 10.66], [-6.79, 7.4, 11.26], [-11.0, 6.51, 11.68], [-8.21, 6.5, 11.66], [-5.93, 3.87, 11.75], [-9.7, 1.69, 11.83], [-6.89, 1.16, 12.13], [-5.61, 2.3, 12.4], [-5.61, 5.22, 12.79], [-8.42, 1.35, 12.95], [-8.42, 6.17, 13.34], [-9.7, 5.03, 13.61], [-6.89, 5.56, 13.91], [-8.74, 7.74, 13.99], [-11.01, 2.66, 14.09], [-8.2, 2.63, 14.11], [-9.59, 3.56, 14.52], [-6.78, 2.56, 15.1], [-6.78, 5.5, 15.64], [-8.42, 0.22, 15.67], [-6.89, 1.03, 15.92], [-8.2, 6.32, 16.2], [-9.58, 3.87, 16.22], [-6.78, 3.87, 16.22], [-11.01, 6.32, 16.24], [-9.7, 1.03, 16.53], [-5.61, 0.22, 16.77], [-9.59, 5.5, 16.8], [-9.59, 2.56, 17.34], [-6.78, 3.56, 17.92], [-11.01, 2.63, 18.34], [-8.2, 2.66, 18.36], [-5.93, 0.0, 18.46], [-9.7, 5.56, 18.53], [-6.89, 5.03, 18.84], [-5.61, 6.17, 19.11], [-5.61, 1.35, 19.49], [-8.42, 5.22, 19.66], [-8.42, 2.3, 20.04], [-9.7, 1.16, 20.31], [-6.86, 1.74, 20.63], [-8.73, 3.88, 20.71], [-11.01, 6.51, 20.79], [-8.2, 6.51, 20.77], [-9.59, 7.42, 21.2], [-6.79, 6.44, 21.76], [-6.8, 1.66, 22.36], [-8.41, 4.1, 22.4], [-6.92, 4.96, 22.68], [-8.23, 2.45, 22.92], [-9.61, 7.74, 22.88], [-6.81, 0.01, 22.84], [-11.03, 2.47, 22.95], [-9.67, 4.88, 23.29], [-5.67, 4.6, 23.86], [-9.63, 1.61, 23.46], [-9.62, 6.45, 24.03], [-6.8, 7.31, 24.5], [-11.04, 6.47, 24.95], [-8.32, 6.78, 25.12], [-6.07, 3.81, 25.34], [-9.71, 1.54, 25.21], [-6.84, 0.99, 25.48], [-5.73, 2.2, 25.06], [-8.48, 0.6, 25.98], [-0.04, 0.75, 6.8], [-2.97, 2.34, 7.43], [-4.02, 1.05, 6.94], [-1.34, 1.63, 7.27], [-3.43, 3.83, 7.08], [-5.53, 6.88, 7.29], [-2.66, 6.31, 7.65], [-3.93, 7.31, 7.9], [-1.16, 6.42, 8.41], [-1.21, 1.58, 9.09], [-2.96, 4.72, 8.39], [-1.27, 4.86, 9.09], [-2.72, 2.3, 9.24], [-4.03, 7.73, 9.57], [-1.15, 7.7, 9.59], [-5.45, 2.43, 9.58], [-4.15, 4.97, 9.71], [-0.03, 4.11, 10.02], [-4.01, 1.61, 10.11], [-4.0, 6.41, 10.66], [-1.17, 7.4, 11.26], [-5.39, 6.51, 11.68], [-2.6, 6.5, 11.66], [-0.32, 3.87, 11.75], [-4.08, 1.69, 11.83], [-1.28, 1.16, 12.13], [-0.0, 2.3, 12.4], [-0.0, 5.22, 12.79], [-2.81, 1.35, 12.95], [-2.81, 6.17, 13.34], [-4.08, 5.03, 13.61], [-1.28, 5.56, 13.91], [-3.12, 7.74, 13.99], [-5.4, 2.66, 14.09], [-2.59, 2.63, 14.11], [-3.97, 3.56, 14.52], [-1.17, 2.56, 15.1], [-1.17, 5.5, 15.64], [-2.81, 0.22, 15.67], [-1.28, 1.03, 15.92], [-2.59, 6.32, 16.2], [-3.97, 3.87, 16.22], [-1.16, 3.87, 16.22], [-5.4, 6.32, 16.24], [-4.08, 1.03, 16.53], [-0.0, 0.22, 16.77], [-3.97, 5.5, 16.8], [-3.97, 2.56, 17.34], [-1.17, 3.56, 17.92], [-5.4, 2.63, 18.34], [-2.59, 2.66, 18.36], [-0.32, 0.0, 18.46], [-4.08, 5.56, 18.53], [-1.28, 5.03, 18.84], [-0.0, 6.17, 19.11], [-0.0, 1.35, 19.49], [-2.81, 5.22, 19.66], [-2.81, 2.3, 20.04], [-4.08, 1.16, 20.31], [-1.27, 1.71, 20.6], [-3.13, 3.88, 20.7], [-5.39, 6.51, 20.78], [-2.57, 6.49, 20.81], [-3.96, 7.42, 21.19], [-1.15, 6.43, 21.82], [-1.14, 1.66, 22.33], [-2.79, 4.11, 22.39], [-1.27, 4.92, 22.7], [-2.59, 2.46, 22.88], [-3.96, 0.01, 22.85], [-1.17, 0.04, 22.89], [-5.5, 2.4, 23.24], [-4.01, 4.89, 23.32], [-16.83, 4.11, 23.6], [-3.95, 1.61, 23.43], [-3.94, 6.47, 24.01], [-1.16, 7.48, 24.58], [-5.5, 6.25, 24.7], [-2.72, 6.9, 25.14], [-0.28, 3.73, 25.28], [-4.11, 1.59, 25.16], [-1.31, 1.11, 25.64], [-16.83, 2.18, 25.95], [-2.95, 0.68, 26.04], [-11.27, 0.75, 6.8], [-14.2, 2.34, 7.43], [-15.24, 1.05, 6.94], [-12.57, 1.63, 7.27], [-14.65, 3.83, 7.08], [-16.76, 6.88, 7.29], [-13.89, 6.31, 7.65], [-15.16, 7.31, 7.9], [-12.39, 6.42, 8.41], [-12.43, 1.58, 9.09], [-14.18, 4.72, 8.39], [-12.49, 4.86, 9.09], [-13.95, 2.3, 9.24], [-15.26, 7.73, 9.57], [-12.38, 7.7, 9.59], [-16.67, 2.43, 9.58], [-15.37, 4.97, 9.71], [-11.26, 4.11, 10.02], [-15.24, 1.61, 10.11], [-15.22, 6.41, 10.66], [-12.4, 7.4, 11.26], [-16.62, 6.51, 11.68], [-13.82, 6.5, 11.66], [-11.54, 3.87, 11.75], [-15.31, 1.69, 11.83], [-12.5, 1.16, 12.13], [-11.23, 2.3, 12.4], [-11.23, 5.22, 12.79], [-14.04, 1.35, 12.95], [-14.04, 6.17, 13.34], [-15.31, 5.03, 13.61], [-12.5, 5.56, 13.91], [-14.35, 7.74, 13.99], [-16.62, 2.66, 14.09], [-13.82, 2.63, 14.11], [-15.2, 3.56, 14.52], [-12.39, 2.56, 15.1], [-12.39, 5.5, 15.64], [-14.04, 0.22, 15.67], [-12.5, 1.03, 15.92], [-13.82, 6.32, 16.2], [-15.2, 3.87, 16.22], [-12.39, 3.87, 16.22], [-16.62, 6.32, 16.24], [-15.31, 1.03, 16.53], [-11.23, 0.22, 16.77], [-15.2, 5.5, 16.8], [-15.2, 2.56, 17.34], [-12.39, 3.56, 17.92], [-16.62, 2.63, 18.34], [-13.82, 2.66, 18.36], [-11.54, 0.0, 18.46], [-15.31, 5.56, 18.53], [-12.5, 5.03, 18.84], [-11.23, 6.17, 19.11], [-11.23, 1.35, 19.49], [-14.04, 5.22, 19.66], [-14.04, 2.3, 20.04], [-15.31, 1.16, 20.31], [-12.5, 1.69, 20.62], [-14.35, 3.88, 20.71], [-16.62, 6.52, 20.79], [-13.81, 6.49, 20.82], [-15.2, 7.42, 21.24], [-12.39, 6.41, 21.81], [-12.41, 1.63, 22.35], [-14.04, 4.09, 22.42], [-12.51, 4.9, 22.7], [-13.84, 2.43, 22.93], [-15.24, 7.72, 22.93], [-12.4, 7.74, 22.89], [-16.63, 2.49, 22.97], [-15.28, 4.89, 23.33], [-11.22, 4.1, 23.58], [-15.23, 1.6, 23.5], [-15.26, 6.43, 24.13], [-12.4, 7.36, 24.58], [-16.73, 6.48, 25.0], [-13.94, 6.82, 25.16], [-11.49, 3.73, 25.26], [-15.36, 1.54, 25.25], [-12.52, 1.07, 25.52], [-11.23, 2.15, 25.85], [-14.13, 0.61, 26.04], [-7.34, 1.81, 39.28], [-9.44, 3.13, 37.86], [-11.55, 4.48, 35.99], [-11.55, 1.96, 34.21], [-9.43, 3.26, 32.74], [-11.76, 4.29, 30.22], [-8.38, 0.71, 28.66], [-11.55, 1.81, 39.28], [-13.65, 3.13, 37.86], [-15.76, 4.48, 35.99], [-15.76, 1.96, 34.21], [-13.7, 3.26, 32.74], [-16.32, 5.76, 29.44], [-11.2, 1.83, 28.55], [-9.45, 5.68, 39.28], [-11.55, 7.0, 37.86], [-13.66, 0.61, 35.99], [-13.66, 5.83, 34.21], [-11.56, 7.16, 32.73], [-14.08, 0.23, 28.72], [-10.75, 5.21, 26.73], [-15.76, 1.81, 39.28], [-1.02, 3.13, 37.86], [-3.13, 4.48, 35.99], [-3.13, 1.96, 34.21], [-1.04, 3.3, 32.72], [-3.29, 3.55, 28.31], [-16.37, 2.52, 28.6], [-13.66, 5.68, 39.28], [-15.76, 7.0, 37.86], [-1.03, 0.61, 35.99], [-1.03, 5.83, 34.21], [-15.75, 7.17, 32.73], [-1.27, 0.48, 30.07], [-13.53, 4.96, 27.84], [-3.13, 1.81, 39.28], [-5.23, 3.13, 37.86], [-7.34, 4.48, 35.99], [-7.34, 1.96, 34.21], [-5.21, 3.28, 32.71], [-7.24, 3.88, 29.31], [-3.9, 0.47, 28.55], [-1.03, 5.68, 39.28], [-3.13, 7.0, 37.86], [-5.24, 0.61, 35.99], [-5.24, 5.83, 34.21], [-3.14, 7.18, 32.75], [-4.69, 5.1, 30.43], [-0.88, 5.28, 26.67], [-5.24, 5.68, 39.28], [-7.34, 7.0, 37.86], [-9.45, 0.61, 35.99], [-9.45, 5.83, 34.21], [-7.32, 7.2, 32.74], [-9.17, 5.96, 30.25], [-5.62, 5.16, 27.04]], "relaxed_positions_A": [[-5.66, 0.75, 6.8], [-8.59, 2.34, 7.43], [-9.63, 1.05, 6.94], [-6.95, 1.63, 7.27], [-9.04, 3.83, 7.08], [-11.15, 6.88, 7.29], [-8.28, 6.31, 7.65], [-9.55, 7.31, 7.9], [-6.77, 6.42, 8.41], [-6.82, 1.58, 9.09], [-8.57, 4.72, 8.39], [-6.88, 4.86, 9.09], [-8.33, 2.3, 9.24], [-9.64, 7.73, 9.57], [-6.77, 7.7, 9.59], [-11.06, 2.43, 9.58], [-9.76, 4.97, 9.71], [-5.64, 4.11, 10.02], [-9.63, 1.61, 10.11], [-9.61, 6.41, 10.66], [-6.79, 7.4, 11.26], [-11.0, 6.51, 11.68], [-8.21, 6.5, 11.66], [-5.93, 3.87, 11.75], [-9.7, 1.69, 11.83], [-6.89, 1.16, 12.13], [-5.61, 2.3, 12.4], [-5.61, 5.22, 12.79], [-8.42, 1.35, 12.95], [-8.42, 6.17, 13.34], [-9.7, 5.03, 13.61], [-6.89, 5.56, 13.91], [-8.74, 7.74, 13.99], [-11.01, 2.66, 14.09], [-8.2, 2.63, 14.11], [-9.59, 3.56, 14.52], [-6.78, 2.56, 15.1], [-6.78, 5.5, 15.64], [-8.42, 0.22, 15.67], [-6.89, 1.03, 15.92], [-8.2, 6.32, 16.2], [-9.58, 3.87, 16.22], [-6.78, 3.87, 16.22], [-11.01, 6.32, 16.24], [-9.7, 1.03, 16.53], [-5.61, 0.22, 16.77], [-9.59, 5.5, 16.8], [-9.59, 2.56, 17.34], [-6.78, 3.56, 17.92], [-11.01, 2.63, 18.34], [-8.2, 2.66, 18.36], [-5.93, 0.0, 18.46], [-9.7, 5.56, 18.53], [-6.89, 5.03, 18.84], [-5.61, 6.17, 19.11], [-5.61, 1.35, 19.49], [-8.42, 5.22, 19.66], [-8.42, 2.3, 20.04], [-9.7, 1.16, 20.31], [-6.86, 1.74, 20.63], [-8.72, 3.88, 20.71], [-11.01, 6.51, 20.79], [-8.2, 6.51, 20.78], [-9.6, 7.42, 21.21], [-6.8, 6.44, 21.77], [-6.81, 1.66, 22.37], [-8.42, 4.1, 22.41], [-6.92, 4.96, 22.69], [-8.24, 2.45, 22.93], [-9.61, 7.74, 22.88], [-6.82, 0.01, 22.85], [-11.04, 2.47, 22.97], [-9.68, 4.89, 23.3], [-5.67, 4.61, 23.87], [-9.63, 1.61, 23.48], [-9.62, 6.45, 24.05], [-6.79, 7.31, 24.51], [-11.03, 6.48, 24.98], [-8.32, 6.79, 25.13], [-6.08, 3.81, 25.35], [-9.72, 1.53, 25.23], [-6.83, 1.0, 25.49], [-5.73, 2.2, 25.07], [-8.47, 0.6, 26.0], [-0.04, 0.75, 6.8], [-2.97, 2.34, 7.43], [-4.02, 1.05, 6.94], [-1.34, 1.63, 7.27], [-3.43, 3.83, 7.08], [-5.53, 6.88, 7.29], [-2.66, 6.31, 7.65], [-3.93, 7.31, 7.9], [-1.16, 6.42, 8.41], [-1.21, 1.58, 9.09], [-2.96, 4.72, 8.39], [-1.27, 4.86, 9.09], [-2.72, 2.3, 9.24], [-4.03, 7.73, 9.57], [-1.15, 7.7, 9.59], [-5.45, 2.43, 9.58], [-4.15, 4.97, 9.71], [-0.03, 4.11, 10.02], [-4.01, 1.61, 10.11], [-4.0, 6.41, 10.66], [-1.17, 7.4, 11.26], [-5.39, 6.51, 11.68], [-2.6, 6.5, 11.66], [-0.32, 3.87, 11.75], [-4.08, 1.69, 11.83], [-1.28, 1.16, 12.13], [-0.0, 2.3, 12.4], [-0.0, 5.22, 12.79], [-2.81, 1.35, 12.95], [-2.81, 6.17, 13.34], [-4.08, 5.03, 13.61], [-1.28, 5.56, 13.91], [-3.12, 7.74, 13.99], [-5.4, 2.66, 14.09], [-2.59, 2.63, 14.11], [-3.97, 3.56, 14.52], [-1.17, 2.56, 15.1], [-1.17, 5.5, 15.64], [-2.81, 0.22, 15.67], [-1.28, 1.03, 15.92], [-2.59, 6.32, 16.2], [-3.97, 3.87, 16.22], [-1.16, 3.87, 16.22], [-5.4, 6.32, 16.24], [-4.08, 1.03, 16.53], [-0.0, 0.22, 16.77], [-3.97, 5.5, 16.8], [-3.97, 2.56, 17.34], [-1.17, 3.56, 17.92], [-5.4, 2.63, 18.34], [-2.59, 2.66, 18.36], [-0.32, 0.0, 18.46], [-4.08, 5.56, 18.53], [-1.28, 5.03, 18.84], [-0.0, 6.17, 19.11], [-0.0, 1.35, 19.49], [-2.81, 5.22, 19.66], [-2.81, 2.3, 20.04], [-4.08, 1.16, 20.31], [-1.27, 1.7, 20.61], [-3.12, 3.88, 20.7], [-5.39, 6.51, 20.79], [-2.57, 6.49, 20.81], [-3.96, 7.41, 21.19], [-1.15, 6.43, 21.82], [-1.15, 1.66, 22.33], [-2.8, 4.11, 22.39], [-1.27, 4.92, 22.7], [-2.59, 2.46, 22.88], [-3.95, 0.0, 22.86], [-1.17, 0.04, 22.9], [-5.5, 2.4, 23.25], [-4.01, 4.89, 23.32], [-16.84, 4.12, 23.62], [-3.94, 1.61, 23.44], [-3.94, 6.47, 24.03], [-1.16, 7.48, 24.59], [-5.5, 6.25, 24.7], [-2.72, 6.89, 25.16], [-0.31, 3.75, 25.29], [-4.11, 1.58, 25.17], [-1.32, 1.11, 25.66], [-16.85, 2.2, 25.97], [-2.96, 0.67, 26.07], [-11.27, 0.75, 6.8], [-14.2, 2.34, 7.43], [-15.24, 1.05, 6.94], [-12.57, 1.63, 7.27], [-14.65, 3.83, 7.08], [-16.76, 6.88, 7.29], [-13.89, 6.31, 7.65], [-15.16, 7.31, 7.9], [-12.39, 6.42, 8.41], [-12.43, 1.58, 9.09], [-14.18, 4.72, 8.39], [-12.49, 4.86, 9.09], [-13.95, 2.3, 9.24], [-15.26, 7.73, 9.57], [-12.38, 7.7, 9.59], [-16.67, 2.43, 9.58], [-15.37, 4.97, 9.71], [-11.26, 4.11, 10.02], [-15.24, 1.61, 10.11], [-15.22, 6.41, 10.66], [-12.4, 7.4, 11.26], [-16.62, 6.51, 11.68], [-13.82, 6.5, 11.66], [-11.54, 3.87, 11.75], [-15.31, 1.69, 11.83], [-12.5, 1.16, 12.13], [-11.23, 2.3, 12.4], [-11.23, 5.22, 12.79], [-14.04, 1.35, 12.95], [-14.04, 6.17, 13.34], [-15.31, 5.03, 13.61], [-12.5, 5.56, 13.91], [-14.35, 7.74, 13.99], [-16.62, 2.66, 14.09], [-13.82, 2.63, 14.11], [-15.2, 3.56, 14.52], [-12.39, 2.56, 15.1], [-12.39, 5.5, 15.64], [-14.04, 0.22, 15.67], [-12.5, 1.03, 15.92], [-13.82, 6.32, 16.2], [-15.2, 3.87, 16.22], [-12.39, 3.87, 16.22], [-16.62, 6.32, 16.24], [-15.31, 1.03, 16.53], [-11.23, 0.22, 16.77], [-15.2, 5.5, 16.8], [-15.2, 2.56, 17.34], [-12.39, 3.56, 17.92], [-16.62, 2.63, 18.34], [-13.82, 2.66, 18.36], [-11.54, 0.0, 18.46], [-15.31, 5.56, 18.53], [-12.5, 5.03, 18.84], [-11.23, 6.17, 19.11], [-11.23, 1.35, 19.49], [-14.04, 5.22, 19.66], [-14.04, 2.3, 20.04], [-15.31, 1.16, 20.31], [-12.5, 1.69, 20.62], [-14.34, 3.87, 20.72], [-16.62, 6.52, 20.8], [-13.81, 6.49, 20.82], [-15.2, 7.42, 21.24], [-12.39, 6.41, 21.82], [-12.41, 1.63, 22.36], [-14.04, 4.09, 22.42], [-12.51, 4.9, 22.71], [-13.84, 2.44, 22.94], [-15.24, 7.73, 22.93], [-12.4, 7.74, 22.91], [-16.64, 2.49, 22.99], [-15.29, 4.89, 23.34], [-11.23, 4.1, 23.6], [-15.24, 1.61, 23.52], [-15.26, 6.44, 24.14], [-12.4, 7.37, 24.6], [-16.73, 6.47, 25.0], [-13.95, 6.83, 25.18], [-11.47, 3.74, 25.28], [-15.38, 1.55, 25.27], [-12.52, 1.08, 25.55], [-11.23, 2.16, 25.87], [-14.14, 0.62, 26.06], [-7.3, 1.77, 39.28], [-9.4, 3.08, 37.86], [-11.51, 4.43, 35.99], [-11.51, 1.92, 34.21], [-9.41, 3.19, 32.72], [-11.71, 4.34, 30.24], [-8.4, 0.73, 28.67], [-11.51, 1.77, 39.28], [-13.61, 3.08, 37.86], [-15.72, 4.43, 35.99], [-15.72, 1.92, 34.21], [-13.66, 3.2, 32.73], [-16.41, 5.91, 29.59], [-11.21, 1.84, 28.59], [-9.41, 5.64, 39.28], [-11.51, 6.95, 37.86], [-13.62, 0.56, 35.99], [-13.62, 5.79, 34.21], [-11.54, 7.11, 32.72], [-14.14, 0.25, 28.75], [-10.74, 5.2, 26.75], [-15.72, 1.77, 39.28], [-0.98, 3.08, 37.86], [-3.09, 4.43, 35.99], [-3.09, 1.92, 34.21], [-1.0, 3.25, 32.7], [-3.3, 3.55, 28.23], [-16.52, 2.63, 28.64], [-13.62, 5.64, 39.28], [-15.72, 6.95, 37.86], [-0.99, 0.56, 35.99], [-0.99, 5.79, 34.21], [-15.72, 7.11, 32.71], [-1.42, 0.56, 30.09], [-13.49, 5.09, 27.89], [-3.09, 1.77, 39.28], [-5.19, 3.08, 37.86], [-7.3, 4.43, 35.99], [-7.3, 1.92, 34.21], [-5.18, 3.2, 32.73], [-7.05, 3.84, 29.45], [-4.03, 0.5, 28.55], [-0.99, 5.64, 39.28], [-3.09, 6.95, 37.86], [-5.2, 0.56, 35.99], [-5.2, 5.79, 34.21], [-3.09, 7.15, 32.77], [-4.52, 5.3, 30.35], [-0.88, 5.29, 26.71], [-5.2, 5.64, 39.28], [-7.3, 6.95, 37.86], [-9.41, 0.56, 35.99], [-9.41, 5.79, 34.21], [-7.27, 7.16, 32.75], [-9.09, 5.91, 30.22], [-5.68, 5.15, 27.08]], "largest_force_eV_per_A": 0.049}, "notes_on_the_results": {"warnings": ["Alone, the slab of Si₃N₄ has states deep in its gap, as a face that isn't fully reconstructed does. Its bare levels, the dipole and the work may therefore be far from a real surface's, and so may the line-up where the crystals hardly bond.", "Bi₄Se₃ has few states at its Fermi level, which its faces, strain or doping can therefore move, and it's calculated without spin–orbit coupling. On this k-mesh its slab shows a gap of 0.25 eV, within which that level is unsure, and the standard errors allow half of it.", "The joined cell has rearranged, moving an atom of Bi in Bi₄Se₃ by 3.1 Å, and another search could end elsewhere.", "In the joined cell, through much of the slab of Bi₄Se₃, some distances between neighbours have changed by about 0.9 Å beyond any strain, so it may no longer have the structure that is named."]}, "run_times": ["structure search with the learned potential PET-MAD and D3 (308 atoms): 2,281 s on 16 vCPUs (AMD EPYC).", "r²SCAN+rVV10 potentials and edges of a bulk crystal in our DFT code (28 atoms): 8 s on 16 vCPUs (AMD EPYC).", "HSE06 band edges of a bulk crystal in our DFT code (28 atoms): 12 s on 16 vCPUs (AMD EPYC).", "r²SCAN+rVV10 relaxation of a slab in our DFT code, 7 runs (56 to 308 atoms): 68 to 1,230 s each on 16 vCPUs (AMD EPYC).", "r²SCAN+rVV10 single point of a slab in our DFT code, 3 runs (308 atoms): 361 to 512 s each on 60 vCPUs (Intel Xeon).", "r²SCAN+rVV10 single point of a slab in our DFT code, 4 runs (56 to 252 atoms): 74 to 214 s each on 16 vCPUs (AMD EPYC)."]}